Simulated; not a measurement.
{"series": "Diffusion of S in place of Ir, with one Ir vacancy, along grain boundaries of IrAl (CsCl type)", "what_changes": "the boundary", "about": "These values are gathered from the members' own records, and the series may have further members that aren't given here. A pair of members is compared in the methods that have both. The methods disagree on it if two put it in opposite orders, each by more than any stated margin, and it's otherwise too close to tell if one is within that margin. Signs are counted likewise. A percentage is null where the mean size is within the margin. Agreement between methods doesn't show that they're right.", "quantities": [{"quantity": "migration barrier in the easiest direction, in eV", "methods_and_checks": ["r²SCAN forms and saddles in the DFT code, from a learned potential's search, with the other methods as single points on those structures, scaled to their own lattices. They're at 0 K, with one defect in a small periodic cell. Each migration barrier counts from the lowest state in its own cell, so a boundary that binds the mover can have a higher one than the crystal and still carry more. A migration barrier leaves out the cost of forming the defect. Antisites weren't sought beside a guest, while one of the host's own defects stands for any small group that was found with that atom less or more. Too few measurements could be compared to pass or fail our migration barriers in conducting compounds. The mean error of r²SCAN was 1.56 eV for 3 loosely measured activation energies of guests in films of TiN (205% of their size, with all of ours too high). Such measurements disagree widely, and a film may have open gaps between its grains."], "members": [{"member": "Σ3 (112)[1-10] symmetric tilt boundary", "note": "For S in place of Ir, with one Ir vacancy, at the boundary: in this narrow cell it can travel through its periodic image, by a closed row of displaced atoms or by leaving a part of itself behind, which is no lone defect's route. Such forms, and the hops whose proposed paths do so, were set aside. At the boundary a lone Ir vacancy's lowest route passes through antisites in r²SCAN. Those weren't sought systematically beside the guest, so the guest's barrier may be too high, and its values don't compare with that vacancy's. In the perfect crystal a lone Ir vacancy's lowest route passes through antisites in r²SCAN. Those weren't sought systematically beside the guest, so the guest's barrier may be too high, and its values don't compare with that vacancy's.", "r²SCAN": 4.05, "PBEsol": 3.86, "RPBE": 3.5}, {"member": "Σ5 (310)[001] symmetric tilt boundary", "note": "At the boundary a lone Ir vacancy's lowest route passes through antisites in r²SCAN. Those weren't sought systematically beside the guest, so the guest's barrier may be too high, and its values don't compare with that vacancy's. In the perfect crystal a lone Ir vacancy's lowest route passes through antisites in r²SCAN. Those weren't sought systematically beside the guest, so the guest's barrier may be too high, and its values don't compare with that vacancy's.", "r²SCAN": 2.57, "PBEsol": 2.36, "RPBE": 2.23}, {"member": "Σ3 (111)[1-10] symmetric tilt boundary", "note": "For S in place of Ir, with one Ir vacancy, at the boundary: its route along [1-10] passes a form with an atom on another element's site, and such routes weren't sought systematically. At the boundary a lone Ir vacancy's lowest route passes through antisites in r²SCAN. Those weren't sought systematically beside the guest, so the guest's barrier may be too high, and its values don't compare with that vacancy's. In the perfect crystal a lone Ir vacancy's lowest route passes through antisites in r²SCAN. Those weren't sought systematically beside the guest, so the guest's barrier may be too high, and its values don't compare with that vacancy's.", "r²SCAN": 2.05, "PBEsol": 2.18, "RPBE": 1.85}], "agreement": {"margin": 0.05, "all methods": {"on_each_member's_sign": {"agree": 3, "disagree": 0}, "on_each_pair's_order": {"agree": 3, "disagree": 0}}, "PBEsol against r²SCAN": {"on_each_member's_sign": {"agree": 3, "disagree": 0}, "on_each_pair's_order": {"agree": 3, "disagree": 0}, "mean_difference": -0.09, "mean_absolute_difference_as_percent_of_the_mean_size": 6.1, "mean_absolute_difference_in_changes_between_members_as_percent_of_their_mean_size": 17.0}, "RPBE against r²SCAN": {"on_each_member's_sign": {"agree": 3, "disagree": 0}, "on_each_pair's_order": {"agree": 3, "disagree": 0}, "mean_difference": -0.363, "mean_absolute_difference_as_percent_of_the_mean_size": 12.6, "mean_absolute_difference_in_changes_between_members_as_percent_of_their_mean_size": 17.5}}}, {"quantity": "segregation energy of the lowest state, in eV (negative where it's bound)", "methods_and_checks": ["r²SCAN forms and saddles in the DFT code, from a learned potential's search, with the other methods as single points on those structures, scaled to their own lattices. They're at 0 K, with one defect in a small periodic cell. Each migration barrier counts from the lowest state in its own cell, so a boundary that binds the mover can have a higher one than the crystal and still carry more. A migration barrier leaves out the cost of forming the defect. Antisites weren't sought beside a guest, while one of the host's own defects stands for any small group that was found with that atom less or more. Too few measurements could be compared to pass or fail our migration barriers in conducting compounds. The mean error of r²SCAN was 1.56 eV for 3 loosely measured activation energies of guests in films of TiN (205% of their size, with all of ours too high). Such measurements disagree widely, and a film may have open gaps between its grains. The perfect crystal's energy, from which a segregation energy counts, is corrected to a cell of 432 sites, by r²SCAN's change there, in every method. "], "members": [{"member": "Σ3 (112)[1-10] symmetric tilt boundary", "note": "For S in place of Ir, with one Ir vacancy, at the boundary: in this narrow cell it can travel through its periodic image, by a closed row of displaced atoms or by leaving a part of itself behind, which is no lone defect's route. Such forms, and the hops whose proposed paths do so, were set aside. At the boundary a lone Ir vacancy's lowest route passes through antisites in r²SCAN. Those weren't sought systematically beside the guest, so the guest's barrier may be too high, and its values don't compare with that vacancy's. In the perfect crystal a lone Ir vacancy's lowest route passes through antisites in r²SCAN. Those weren't sought systematically beside the guest, so the guest's barrier may be too high, and its values don't compare with that vacancy's.", "r²SCAN": -1.17, "PBEsol": -1.02, "RPBE": -0.87}, {"member": "Σ5 (310)[001] symmetric tilt boundary", "note": "At the boundary a lone Ir vacancy's lowest route passes through antisites in r²SCAN. Those weren't sought systematically beside the guest, so the guest's barrier may be too high, and its values don't compare with that vacancy's. In the perfect crystal a lone Ir vacancy's lowest route passes through antisites in r²SCAN. Those weren't sought systematically beside the guest, so the guest's barrier may be too high, and its values don't compare with that vacancy's.", "r²SCAN": -1.39, "PBEsol": -1.29, "RPBE": -1.11}, {"member": "Σ3 (111)[1-10] symmetric tilt boundary", "note": "For S in place of Ir, with one Ir vacancy, at the boundary: its route along [1-10] passes a form with an atom on another element's site, and such routes weren't sought systematically. At the boundary a lone Ir vacancy's lowest route passes through antisites in r²SCAN. Those weren't sought systematically beside the guest, so the guest's barrier may be too high, and its values don't compare with that vacancy's. In the perfect crystal a lone Ir vacancy's lowest route passes through antisites in r²SCAN. Those weren't sought systematically beside the guest, so the guest's barrier may be too high, and its values don't compare with that vacancy's.", "r²SCAN": -1.74, "PBEsol": -1.48, "RPBE": -1.43}], "agreement": {"margin": 0.05, "all methods": {"on_each_member's_sign": {"agree": 3, "disagree": 0}, "on_each_pair's_order": {"agree": 3, "disagree": 0}}, "PBEsol against r²SCAN": {"on_each_member's_sign": {"agree": 3, "disagree": 0}, "on_each_pair's_order": {"agree": 3, "disagree": 0}, "mean_difference": 0.17, "mean_absolute_difference_as_percent_of_the_mean_size": 11.9, "mean_absolute_difference_in_changes_between_members_as_percent_of_their_mean_size": 28.1}, "RPBE against r²SCAN": {"on_each_member's_sign": {"agree": 3, "disagree": 0}, "on_each_pair's_order": {"agree": 3, "disagree": 0}, "mean_difference": 0.297, "mean_absolute_difference_as_percent_of_the_mean_size": 20.7, "mean_absolute_difference_in_changes_between_members_as_percent_of_their_mean_size": 5.3}}}, {"quantity": "migration barrier in the easiest direction less the perfect crystal's, in eV", "methods_and_checks": ["r²SCAN forms and saddles in the DFT code, from a learned potential's search, with the other methods as single points on those structures, scaled to their own lattices. They're at 0 K, with one defect in a small periodic cell. Each migration barrier counts from the lowest state in its own cell, so a boundary that binds the mover can have a higher one than the crystal and still carry more. A migration barrier leaves out the cost of forming the defect. Antisites weren't sought beside a guest, while one of the host's own defects stands for any small group that was found with that atom less or more. Too few measurements could be compared to pass or fail our migration barriers in conducting compounds. The mean error of r²SCAN was 1.56 eV for 3 loosely measured activation energies of guests in films of TiN (205% of their size, with all of ours too high). Such measurements disagree widely, and a film may have open gaps between its grains."], "members": [{"member": "Σ3 (112)[1-10] symmetric tilt boundary", "note": "For S in place of Ir, with one Ir vacancy, at the boundary: in this narrow cell it can travel through its periodic image, by a closed row of displaced atoms or by leaving a part of itself behind, which is no lone defect's route. Such forms, and the hops whose proposed paths do so, were set aside. At the boundary a lone Ir vacancy's lowest route passes through antisites in r²SCAN. Those weren't sought systematically beside the guest, so the guest's barrier may be too high, and its values don't compare with that vacancy's. In the perfect crystal a lone Ir vacancy's lowest route passes through antisites in r²SCAN. Those weren't sought systematically beside the guest, so the guest's barrier may be too high, and its values don't compare with that vacancy's.", "r²SCAN": -0.6, "PBEsol": -0.5, "RPBE": -0.62}, {"member": "Σ5 (310)[001] symmetric tilt boundary", "note": "At the boundary a lone Ir vacancy's lowest route passes through antisites in r²SCAN. Those weren't sought systematically beside the guest, so the guest's barrier may be too high, and its values don't compare with that vacancy's. In the perfect crystal a lone Ir vacancy's lowest route passes through antisites in r²SCAN. Those weren't sought systematically beside the guest, so the guest's barrier may be too high, and its values don't compare with that vacancy's.", "r²SCAN": -2.08, "PBEsol": -2.0, "RPBE": -1.89}, {"member": "Σ3 (111)[1-10] symmetric tilt boundary", "note": "For S in place of Ir, with one Ir vacancy, at the boundary: its route along [1-10] passes a form with an atom on another element's site, and such routes weren't sought systematically. At the boundary a lone Ir vacancy's lowest route passes through antisites in r²SCAN. Those weren't sought systematically beside the guest, so the guest's barrier may be too high, and its values don't compare with that vacancy's. In the perfect crystal a lone Ir vacancy's lowest route passes through antisites in r²SCAN. Those weren't sought systematically beside the guest, so the guest's barrier may be too high, and its values don't compare with that vacancy's.", "r²SCAN": -2.6, "PBEsol": -2.18, "RPBE": -2.27}], "agreement": {"margin": 0.05, "all methods": {"on_each_member's_sign": {"agree": 3, "disagree": 0}, "on_each_pair's_order": {"agree": 3, "disagree": 0}}, "PBEsol against r²SCAN": {"on_each_member's_sign": {"agree": 3, "disagree": 0}, "on_each_pair's_order": {"agree": 3, "disagree": 0}, "mean_difference": 0.2, "mean_absolute_difference_as_percent_of_the_mean_size": 11.4, "mean_absolute_difference_in_changes_between_members_as_percent_of_their_mean_size": 17.0}, "RPBE against r²SCAN": {"on_each_member's_sign": {"agree": 3, "disagree": 0}, "on_each_pair's_order": {"agree": 3, "disagree": 0}, "mean_difference": 0.167, "mean_absolute_difference_as_percent_of_the_mean_size": 10.2, "mean_absolute_difference_in_changes_between_members_as_percent_of_their_mean_size": 17.5}}}, {"quantity": "activation energy of that mover's dilute flux in the easiest direction less the perfect crystal's, in eV (with the segregation energy counted)", "methods_and_checks": ["r²SCAN forms and saddles in the DFT code, from a learned potential's search, with the other methods as single points on those structures, scaled to their own lattices. They're at 0 K, with one defect in a small periodic cell. Each migration barrier counts from the lowest state in its own cell, so a boundary that binds the mover can have a higher one than the crystal and still carry more. A migration barrier leaves out the cost of forming the defect. Antisites weren't sought beside a guest, while one of the host's own defects stands for any small group that was found with that atom less or more. Too few measurements could be compared to pass or fail our migration barriers in conducting compounds. The mean error of r²SCAN was 1.56 eV for 3 loosely measured activation energies of guests in films of TiN (205% of their size, with all of ours too high). Such measurements disagree widely, and a film may have open gaps between its grains. The perfect crystal's energy, from which a segregation energy counts, is corrected to a cell of 432 sites, by r²SCAN's change there, in every method. "], "members": [{"member": "Σ3 (112)[1-10] symmetric tilt boundary", "note": "For S in place of Ir, with one Ir vacancy, at the boundary: in this narrow cell it can travel through its periodic image, by a closed row of displaced atoms or by leaving a part of itself behind, which is no lone defect's route. Such forms, and the hops whose proposed paths do so, were set aside. At the boundary a lone Ir vacancy's lowest route passes through antisites in r²SCAN. Those weren't sought systematically beside the guest, so the guest's barrier may be too high, and its values don't compare with that vacancy's. In the perfect crystal a lone Ir vacancy's lowest route passes through antisites in r²SCAN. Those weren't sought systematically beside the guest, so the guest's barrier may be too high, and its values don't compare with that vacancy's.", "r²SCAN": -1.77, "PBEsol": -1.52, "RPBE": -1.48}, {"member": "Σ5 (310)[001] symmetric tilt boundary", "note": "At the boundary a lone Ir vacancy's lowest route passes through antisites in r²SCAN. Those weren't sought systematically beside the guest, so the guest's barrier may be too high, and its values don't compare with that vacancy's. In the perfect crystal a lone Ir vacancy's lowest route passes through antisites in r²SCAN. Those weren't sought systematically beside the guest, so the guest's barrier may be too high, and its values don't compare with that vacancy's.", "r²SCAN": -3.47, "PBEsol": -3.29, "RPBE": -3.0}, {"member": "Σ3 (111)[1-10] symmetric tilt boundary", "note": "For S in place of Ir, with one Ir vacancy, at the boundary: its route along [1-10] passes a form with an atom on another element's site, and such routes weren't sought systematically. At the boundary a lone Ir vacancy's lowest route passes through antisites in r²SCAN. Those weren't sought systematically beside the guest, so the guest's barrier may be too high, and its values don't compare with that vacancy's. In the perfect crystal a lone Ir vacancy's lowest route passes through antisites in r²SCAN. Those weren't sought systematically beside the guest, so the guest's barrier may be too high, and its values don't compare with that vacancy's.", "r²SCAN": -4.34, "PBEsol": -3.66, "RPBE": -3.7}], "agreement": {"margin": 0.05, "all methods": {"on_each_member's_sign": {"agree": 3, "disagree": 0}, "on_each_pair's_order": {"agree": 3, "disagree": 0}}, "PBEsol against r²SCAN": {"on_each_member's_sign": {"agree": 3, "disagree": 0}, "on_each_pair's_order": {"agree": 3, "disagree": 0}, "mean_difference": 0.37, "mean_absolute_difference_as_percent_of_the_mean_size": 11.6, "mean_absolute_difference_in_changes_between_members_as_percent_of_their_mean_size": 19.5}, "RPBE against r²SCAN": {"on_each_member's_sign": {"agree": 3, "disagree": 0}, "on_each_pair's_order": {"agree": 3, "disagree": 0}, "mean_difference": 0.467, "mean_absolute_difference_as_percent_of_the_mean_size": 14.6, "mean_absolute_difference_in_changes_between_members_as_percent_of_their_mean_size": 13.6}}}]}